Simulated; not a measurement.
{"formula": "Sr5Cu2Ga", "space_group": "I4/mcm", "property": "plasma frequency and Fermi velocity", "method": {"name": "r²SCAN", "program": "The DFT code and BoltzTraP2 26.3.1", "known_error": "In our tests on 28 metals, its plasma frequencies missed the measured ones by 13% in the median and were mostly too high, most of all in the magnets Fe and FeSn, at 1.7 and 2.6 times the measured."}, "notes": ["BoltzTraP2 interpolated the bands from 301 irreducible k-points. The sums over the Fermi surface are at 300 K, without spin–orbit coupling. The plasma frequency is Drude's, unscreened. All electrons are taken to have one mean free path λ, which isn't calculated. Correlations that make electrons heavier are left out.", "These are the figures of the magnetic order that is given, and can change much with that order."], "caution": "The crystal's structure or ground state is in some doubt; see the notes after the results.", "structure": {"cell": {"a": 8.268, "c": 15.671}, "sites": [["Sr", "4c", 0, 0, 0], ["Sr", "16l", 0.1758, 0.6758, 0.1428], ["Cu", "8h", 0.3966, 0.8966, 0], ["Ga", "4a", 0, 0, 0.25]], "relaxed_in": "r²SCAN", "starting_structure": "a guess, made by putting other elements into a known structure and scaling its cell"}, "values": {"plasma_frequency_eV": 2.0, "rms_fermi_velocity_1e5_m_per_s": 2.82, "resistivity_times_mean_free_path_1e-16_ohm_m2": 37.5, "lowest_plasma_frequency_eV": 1.97, "highest_plasma_frequency_eV": 2.06, "resistivity_times_mean_free_path_along_best_axis_1e-16_ohm_m2": 36.3, "resistivity_times_mean_free_path_along_worst_axis_1e-16_ohm_m2": 38.2, "spin_polarisation_of_current_percent": 10}, "ground_state": {"method": "r²SCAN", "program": "dft", "energy_above_hull_meV_per_atom": 40, "magnetic_order": "ferromagnetic", "kind_of_order_is_decided_in_this_method": false}, "notes_on_the_results": {"notes": ["The plasma frequency is 1.97 eV in the ab plane and 2.06 along c, with a root mean square of 2.00.", "The resistivity times λ is 38.2 × 10⁻¹⁶ Ω m² in the ab plane and 36.3 along c, with a harmonic mean of 37.5.", "The mean plasma frequency is 1.48 eV for the majority spin and 1.34 eV for the minority spin, which add in squares. In these sums the two spins have 0.32 and 0.33 states per eV and atom, with root-mean-square velocities of 2.99 and 2.65 × 10⁵ m/s. With one relaxation time, the current's spin polarisation is 10%, in favour of the majority spin.", "The remaining notes are on the crystal's structure and ground state.", "The magnetic order is undecided, since the lowest states are too close to rank with confidence. DFT often gives a metal weak moments that the real one lacks, so this one's may not be real."]}, "run_times": {"this_property": ["r²SCAN single point with band energies, 7 runs (16 atoms, 200 k-points, spin-polarised): from 82 s (bands at 50 k-points) to 6.6 min (bands at 320 k-points) on 16 vCPUs (Intel Xeon), summing to 26 min.", "BoltzTraP2, band interpolation and Boltzmann transport, 4 runs (16 atoms): from 3 s (17 bands, 20 irreducible k-points) to 6 s (23 bands, 301 irreducible k-points) on 4 vCPUs (AMD EPYC), summing to 17 s.", "Together these used 6.9 vCPU-hours."]}}